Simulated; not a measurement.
{"formula": "Ge2S3", "space_group": "Pnma", "property": "Seebeck coefficient against doping and temperature", "of": {"carriers": "holes"}, "method": {"name": "Boltzmann equation at a constant relaxation time, on HSE06's bands with spin–orbit coupling, as our own script fitted them to its levels and r²SCAN's", "program": "The DFT code and BoltzTraP2 26.3.1", "known_error": "In our tests on 16 doped crystals with gaps under 1 eV in r²SCAN, it missed 66 measured coefficients by 20 μV/K in the median, and nine in ten by under 70. Our checks add no k-points between the lines that a note describes, so a value can occasionally be off by several times what they show, above all where many bands cross near an edge, as in a supercell."}, "notes": ["Each mass is that of one parabolic band with as many holes and the same conductivity or Seebeck coefficient. Those are of the holes alone, and count the undoped crystal's own among them.", "The values without an axis are for grains of all orientations side by side.", "While one sign of carrier conducts, the coefficient depends on how the relaxation time changes with energy, and not on its length. The second set of values has scattering in proportion to the density of states, which in doped crystals missed measurements by more, nearly always falling short, and sometimes had the wrong sign.", "The highest power factor is sought among the dopings of 10¹⁷ to 10²¹ per cm³ that give the coefficient the carriers' own sign, and leave the Fermi level within 0.5 eV of the gap.", "Doping only moves the Fermi level in the static crystal's bands, which is crude at 10²¹ per cm³. Phonon drag and polarons are left out, and whether the crystal can be so doped or so heated isn't calculated."], "caution": "Some of these results are doubtful; see the notes after them.", "values": {"net_doping_per_cm3": [1e+18, 1e+19, 1e+20, 1e+21], "seebeck_coefficient_microvolt_per_K": {"300 K": [507, 312, 137, 32], "600 K": [602, 405, 216, 62], "900 K": [353, 450, 261, 85]}, "seebeck_coefficient_with_scattering_by_density_of_states_microvolt_per_K": {"300 K": [448, 254, 89, 23], "600 K": [545, 348, 164, 42], "900 K": [439, 402, 214, 58]}, "seebeck_coefficient_by_axis_microvolt_per_K": {"a": {"300 K": [502, 306, 129, 27], "600 K": [594, 396, 207, 52], "900 K": [532, 442, 249, 67]}, "b": {"300 K": [524, 329, 158, 45], "600 K": [630, 433, 242, 84], "900 K": [158, 476, 292, 116]}, "c": {"300 K": [504, 308, 134, 21], "600 K": [591, 394, 202, 42], "900 K": [295, 430, 241, 60]}}, "conductivity_over_relaxation_time_1e18_per_ohm_m_s": {"300 K": [0.042, 0.41, 3.8, 27], "600 K": [0.035, 0.35, 3.3, 25], "900 K": [0.046, 0.31, 3.0, 24]}, "conductivity_over_relaxation_time_by_axis_1e18_per_ohm_m_s": {"a": {"300 K": [0.072, 0.71, 6.4, 40], "600 K": [0.057, 0.57, 5.3, 37], "900 K": [0.063, 0.48, 4.6, 33]}, "b": {"300 K": [0.026, 0.26, 2.6, 27], "600 K": [0.027, 0.27, 2.7, 27], "900 K": [0.05, 0.27, 2.7, 27]}, "c": {"300 K": [0.026, 0.26, 2.3, 12], "600 K": [0.021, 0.21, 1.9, 12], "900 K": [0.027, 0.17, 1.6, 11]}}, "undoped_seebeck_coefficient_microvolt_per_K": {"600 K": -144, "900 K": -126}, "undoped_seebeck_coefficient_with_scattering_by_density_of_states_microvolt_per_K": {"600 K": 247, "900 K": 111}, "undoped_seebeck_coefficient_by_axis_microvolt_per_K": {"a": {"600 K": 456, "900 K": 303}, "b": {"600 K": -545, "900 K": -371}, "c": {"600 K": -198, "900 K": -197}}, "undoped_conductivity_over_relaxation_time_1e18_per_ohm_m_s": {"600 K": 0.00093, "900 K": 0.037}, "undoped_conductivity_over_relaxation_time_by_axis_1e18_per_ohm_m_s": {"a": {"600 K": 0.00091, "900 K": 0.034}, "b": {"600 K": 0.0013, "900 K": 0.054}, "c": {"600 K": 0.00058, "900 K": 0.023}}, "undoped_carriers_of_each_sign_per_cm3": {"600 K": 1.2e+16, "900 K": 5.2e+17}, "fermi_level_below_the_valence_band_top_eV": {"300 K": [-0.09, -0.03, 0.05, 0.26], "600 K": [-0.24, -0.12, 0.02, 0.25], "900 K": [-0.39, -0.23, -0.04, 0.24]}, "conductivity_mass_in_electron_masses": {"300 K": [0.68, 0.69, 0.75, 1.1], "600 K": [0.81, 0.81, 0.85, 1.1], "900 K": [0.92, 0.92, 0.95, 1.2]}, "seebeck_mass_in_electron_masses": {"300 K": [1.1, 1.1, 1.2, 1.1], "600 K": [1.2, 1.2, 1.2, 1.1], "900 K": [1.1, 1.1, 1.1, 0.99]}, "highest_power_factor_over_relaxation_time_1e10_W_per_m_K2_s": {"300 K": 7.1, "600 K": 17, "900 K": 25}, "doping_at_that_power_factor_per_cm3": {"300 K": 9e+19, "600 K": 2e+20, "900 K": 3e+20}, "seebeck_coefficient_at_that_power_factor_microvolt_per_K": {"300 K": 144, "600 K": 151, "900 K": 166}, "gap_of_these_bands_eV": 0.99}, "structure": {"cell": {"a": 8.741, "b": 3.472, "c": 13.639}, "sites": [["Ge", "4c", 0.0546, 0.25, 0.1631], ["Ge", "4c", 0.1523, 0.25, 0.5518], ["S", "4c", 0.025, 0.25, 0.3962], ["S", "4c", 0.1759, 0.25, -0.0011], ["S", "4c", 0.2664, 0.25, 0.709]], "relaxed_in": "r²SCAN+rVV10", "starting_structure": "a guess, made by putting other elements into another crystal's structure, and relaxing or resizing it with learned potentials"}, "ground_state": {"method": "r²SCAN+rVV10", "program": "dft", "energy_above_hull_meV_per_atom": 83, "magnetic_order": "none"}, "notes_on_the_results": {"notes": ["The bands are r²SCAN's, corrected by a fit to HSE06's own levels at 36 k-points. Near the edges the fit misses a point that is left out of it by about 4 meV, on average.", "The bands have a gap of 0.99 eV, against a gap of 0.55 eV in r²SCAN with spin–orbit coupling. HSE06 was made self-consistent on a thin k-mesh, which can widen a narrow gap by about 0.05 eV.", "The sums count the calculated bands' states within 1.2 eV of the band edges, with BoltzTraP2's limit on the Fermi function's argument (fd._FD_XMAX) set to 60. For the second set, our script finds the mean squared velocity at each energy in bins of 0.005 meV, on up to eight randomly shifted k-meshes.", "BoltzTraP2 interpolated the bands from 954 k-points that symmetry leaves distinct, and misses further points near the edges by about 2 meV. The crystal's lattice planes lie up to 13.6 Å apart, so each k-point near a band edge was put on a line of 16 across the zone, at right angles to those planes. As a check, the sums were repeated with lines of half as many, and with a Fourier series that is smoother from one line to the next, each time with other random shifts. That changes the given tables of Seebeck coefficients and conductivities by 5% or less, with a coefficient's size taken as at least 86 μV/K and at most 500.", "The undoped crystal's own electrons and holes change the coefficient by 10 μV/K or more up to 10¹⁸ per cm³ at 900 K, and the second set's often at heavier doping and lower temperature too. Those values hang on the gap, and on giving electrons and holes the same relaxation time.", "The undoped values hang on the gap, and the coefficient above all on the assumption that electrons and holes have the same relaxation time. At 600 and 900 K the two sets disagree even in its sign, so the bands alone don't settle it. At 600 K they hold only for a perfect crystal, since a real one's defects can outnumber so few carriers. At 300 K so few carriers cross the gap that they aren't given.", "The remaining notes are on the crystal's structure and ground state.", "At its size, the gap in r²SCAN+rVV10 is typically 20 to 40% too narrow, by our tests, and can be under half the real one."]}, "run_times": {"this_property": ["r²SCAN single point, 2 runs (20 atoms): 10 s (20 k-points) and 21 s (96 k-points) on 4 vCPUs.", "r²SCAN single point with band energies, 2 runs (20 atoms, 60 k-points): 8 s (bands at 26 k-points) and 14 s (bands at 85 k-points) on 16 vCPUs (AMD EPYC).", "r²SCAN single point with band energies (20 atoms, 60 k-points, bands at 7 k-points): 15 s on 4 vCPUs (AMD EPYC).", "r²SCAN+SOC single point with band energies, 8 runs (20 atoms, 60 k-points): from 13 s (bands at 4 k-points) to 86 s (bands at 84 k-points) on 16 vCPUs (AMD EPYC), summing to 5.8 min.", "Gaussian-process model of a hybrid's correction to the bands, 3 runs: 1 to 2 s each on 4 vCPUs (AMD EPYC), summing to 5 s.", "HSE06+SOC single point with band energies, 3 runs (20 atoms, 10 k-points, light settings): from 78 s to 3.1 min (both of those: bands at 9 k-points) on 32 vCPUs (AMD EPYC), summing to 6.0 min.", "r²SCAN+SOC single point with band energies, 8 runs (20 atoms, 60 k-points): from 83 s (bands at 83 k-points) to 4.7 min (bands at 82 k-points) on 16 vCPUs (Intel Xeon), summing to 20 min.", "BoltzTraP2, band interpolation and Boltzmann transport, 3 runs (20 atoms, 10 bands): from 9 s (500 irreducible k-points) to 22 s (954 irreducible k-points) on 4 vCPUs (Intel Xeon), summing to 48 s.", "Together these used 10 vCPU-hours."]}}